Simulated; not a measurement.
{"formula": "Hf4Pt3Au", "space_group": "Pm", "property": "plasma frequency and Fermi velocity", "method": {"name": "r²SCAN", "program": "The DFT code and BoltzTraP2 26.3.1", "known_error": "In our tests on 28 metals, its plasma frequencies missed the measured ones by 13% in the median and were mostly too high, most of all in the magnets Fe and FeSn, at 1.7 and 2.6 times the measured."}, "notes": ["BoltzTraP2 interpolated the bands from 976 irreducible k-points. The sums over the Fermi surface are at 300 K, without spin–orbit coupling. The plasma frequency is Drude's, unscreened. All electrons are taken to have one mean free path λ, which isn't calculated. Correlations that make electrons heavier are left out."], "values": {"plasma_frequency_eV": 2.95, "rms_fermi_velocity_1e5_m_per_s": 3.57, "resistivity_times_mean_free_path_1e-16_ohm_m2": 21.9, "lowest_plasma_frequency_eV": 2.27, "highest_plasma_frequency_eV": 3.85, "resistivity_times_mean_free_path_along_best_axis_1e-16_ohm_m2": 13.6, "resistivity_times_mean_free_path_along_worst_axis_1e-16_ohm_m2": 32.1}, "structure": {"cell": {"a": 5.467, "b": 4.36, "c": 6.361, "beta": 89.91}, "sites": [["Hf", "1a", 0, 0, 0], ["Hf", "1a", 0.2304, 0, 0.5175], ["Hf", "1b", 0.5138, 0.5, 0.1551], ["Hf", "1b", 0.7135, 0.5, 0.6594], ["Pt", "1a", 0.5239, 0, 0.8813], ["Pt", "1a", 0.7053, 0, 0.3772], ["Pt", "1b", 0.1976, 0.5, 0.7904], ["Au", "1b", 0.0281, 0.5, 0.2895]], "relaxed_in": "r²SCAN", "starting_structure": "a guess, made by putting other elements into another crystal's structure, and relaxing or resizing it with learned potentials"}, "ground_state": {"method": "r²SCAN", "program": "dft", "energy_above_hull_meV_per_atom": 26, "magnetic_order": "none"}, "notes_on_the_results": {"notes": ["The plasma frequency is 3.85 eV along c, 2.47 along b and 2.27 along a, with a root mean square of 2.95. On their own k-mesh, these sums have 0.49 states per eV and atom at the Fermi level.", "The resistivity times λ is 13.6 × 10⁻¹⁶ Ω m² at 2° from c, 31.3 at 2° from the normal to the bc plane and 32.1 along b, with a harmonic mean of 21.9."]}, "run_times": {"this_property": ["r²SCAN single point with band energies, 5 runs (8 atoms, 294 k-points): from 21 s (bands at 140 k-points) to 47 s (bands at 976 k-points) on 16 vCPUs (AMD EPYC), summing to 2.9 min.", "BoltzTraP2, band interpolation and Boltzmann transport, 3 runs (8 atoms, 4 bands): from 3 s (140 irreducible k-points) to 6 s (976 irreducible k-points) on 4 vCPUs (AMD EPYC), summing to 12 s.", "Together these used 47 vCPU-minutes."]}}